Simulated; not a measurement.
{"formula": "AgAlP2O7", "space_group": "P2_1/c", "property": "effective masses", "method": {"name": "r²SCAN without spin–orbit coupling or phonons, as the bare bands' conductivity masses, averaged over each edge's carriers at 300 K", "program": "The DFT code and BoltzTraP2 26.3.1", "known_error": "We have no test on bands as narrow as its holes', whose masses depend strongly on the functional, and whose real carriers often hop as small polarons, while in our tests the electrons' masses of 12 semiconductors were 8% off HSE06's."}, "notes": ["A carrier's mass is the harmonic mean over directions.", "The distance to the next band is the least at one k-point, among the states within 0.1 eV of the edge.", "A density-of-states mass gives the effective density of states at 300 K, and can lie under the conductivity mass where a band isn't parabolic.", "Coordinates of k are in the reciprocal axes of the conventional cell.", "The remaining notes are on the crystal's structure and ground state.", "r²SCAN puts Cu's and Ag's filled d levels too high, so such a compound's gap is typically 0.8 to 1.5 eV too narrow, and can close."], "caution": "Some of these results are doubtful; see the notes after them.", "values": {"electron_mass_mₑ": 0.56, "electron_masses_by_direction_mₑ": {"at 8° from a": 0.49, "along b": 0.59, "at 8° from the normal to the ab plane": 0.63}, "electron_density_of_states_mass_mₑ": 0.56, "effective_density_of_conduction_states_at_300_K_per_cm3": 1e+19, "conduction_bottom_at": "Γ", "distance_to_the_next_conduction_band_eV": 1.14, "hole_mass_mₑ": 25, "hole_masses_by_direction_mₑ": {"at 13° from [10−1]": 14, "at 3° from [101]": 37, "along b": 44}, "hole_density_of_states_mass_mₑ": 21, "effective_density_of_valence_states_at_300_K_per_cm3": 2.4e+21, "valence_top_at": "near k = (0.31, 0, 0.08)", "distance_to_the_next_valence_band_eV": 0.0}, "structure": {"cell": {"a": 7.235, "b": 7.816, "c": 9.33, "beta": 111.81}, "sites": [["Ag", "4e", 0.1992, 0.0278, 0.1809], ["Al", "4e", 0.2389, 0.0089, 0.7508], ["P", "4e", 0.1726, 0.7036, 0.9524], ["P", "4e", 0.4253, 0.2461, 0.0478], ["O", "4e", 0.0258, 0.5834, 0.84], ["O", "4e", 0.148, 0.61, 0.3976], ["O", "4e", 0.1812, 0.688, 0.1164], ["O", "4e", 0.3058, 0.201, 0.8815], ["O", "4e", 0.3132, 0.1339, 0.6117], ["O", "4e", 0.3831, 0.6458, 0.9466], ["O", "4e", 0.4965, 0.5874, 0.3517]], "relaxed_in": "r²SCAN", "starting_structure": "a guess, made by putting other elements into another crystal's structure, and relaxing or resizing it with learned potentials"}, "ground_state": {"method": "r²SCAN", "program": "dft", "energy_above_hull_meV_per_atom": 0, "magnetic_order": "none"}, "notes_on_the_results": {"notes": ["A check of the slopes at some points suggests that the interpolation makes the holes about 8% too heavy."]}, "run_times": {"this_property": ["r²SCAN single point with band energies, 5 runs (44 atoms, 24 k-points): from 22 s (bands at 39 k-points) to 65 s (bands at 320 k-points) on 16 vCPUs (AMD EPYC), summing to 4.1 min.", "BoltzTraP2, band interpolation and Boltzmann transport (44 atoms, 11 bands, 358 irreducible k-points): 5 s on 4 vCPUs (AMD EPYC).", "Together these used 66 vCPU-minutes."]}}